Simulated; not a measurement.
{"formula": "Cs2AgP2O7", "space_group": "Cc", "property": "altermagnetism and spin splitting", "method": {"name": "r²SCAN", "program": "dft", "known_error": "Its classing of a given order agreed with a second analysis for all 137 antiferromagnets in our tests, so it is as sure as the calculated order and structure."}, "notes": ["The remaining notes are on the crystal's structure and ground state.", "r²SCAN can choose the wrong magnetic order, or give one to a crystal that really has none."], "caution": "The crystal's structure or ground state is in some doubt; see the notes after the results.", "values": {"is_altermagnet": false, "largest_spin_moment_within_a_sphere_μB": 0.44, "best_other_order_less_best_altermagnet_meV_per_magnetic_atom": -1.4}, "structure": {"cell": {"a": 7.214, "b": 13.367, "c": 10.37, "beta": 109.05}, "sites": [["Cs", "4a", 0, 0.0401, 0], ["Cs", "4a", 0.1295, 0.2859, 0.6949], ["Ag", "4a", 0.0335, 0.3889, 0.1544], ["P", "4a", 0.2522, 0.208, 0.3788], ["P", "4a", 0.3897, 0.0014, 0.3518], ["O", "4a", 0.0632, 0.186, 0.4035], ["O", "4a", 0.0834, 0.4961, 0.3202], ["O", "4a", 0.2376, 0.0712, 0.7701], ["O", "4a", 0.2539, 0.2953, 0.2843], ["O", "4a", 0.3076, 0.113, 0.3], ["O", "4a", 0.4215, 0.005, 0.005], ["O", "4a", 0.4317, 0.2253, 0.5078]], "relaxed_in": "r²SCAN", "starting_structure": "a guess, made by putting other elements into another crystal's structure, and relaxing or resizing it with learned potentials"}, "ground_state": {"method": "r²SCAN", "program": "dft", "energy_above_hull_meV_per_atom": 0, "magnetic_order": "antiferromagnetic"}, "notes_on_the_results": {"notes": ["In the calculated order, spins are parallel out to 5.97 Å, and opposed in all of the Ag–Ag pairs at 6.44 Å and in none at 7.21 Å. The real crystal's pattern can be another.", "It isn't an altermagnet, since a translation takes one spin's atoms to the other's, which makes the two spins' bands the same at every k-point. Of the orders that were searched, the best altermagnet lies 1.4 meV per Ag higher. That compares the best order of each sort on the structure and k-points of the search's rougher runs, and so leaves out what each gains by relaxing.", "The remaining notes are on the crystal's structure and ground state.", "Without a U, the gap in r²SCAN of a compound with moments on an open d shell can be several times too narrow."]}}